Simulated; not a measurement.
{"formula": "Bi14O16(SeO4)5", "space_group": "C2", "property": "Bader charges", "method": {"name": "r²SCAN, with Bader's analysis of the density", "program": "our DFT code", "known_error": "In our tests on over 100 crystals, our DFT code's and VASP's mean charges of an element differed by 0.01 e in the median, and by about 0.3 e at most, in perchlorates, where our DFT code's match a calculation with all the electrons."}, "notes": ["Sites are numbered by element in the order of the structure's list, and are given only where an element's atoms differ by 0.05 e or more.", "A Bader charge is not an oxidation state: in a salt it's usually smaller, and in an alloy it also counts how the atoms share the space.", "Our own script averages the atoms' charges, and gives any maximum of the density on a bond between two like atoms of a non-metal or metalloid to those atoms.", "The values leave out spin–orbit coupling.", "The remaining notes are on the crystal's structure and ground state.", "With spin–orbit coupling a gap in r²SCAN is usually too narrow, so it needn't be nearer the real one than the gap without."], "caution": "The crystal's structure or ground state is in some doubt; see the notes after the results.", "structure": {"cell": {"a": 35.095, "b": 5.72, "c": 8.316, "beta": 101.44}, "sites": [["Bi", "4c", 0.0262, 0.0028, 0.3217], ["Bi", "4c", 0.0513, 0.499, 0.6129], ["Bi", "4c", 0.1021, 0.4945, 0.2621], ["Bi", "4c", 0.1314, 0.9895, 0.5538], ["Bi", "4c", 0.1788, 0.0031, 0.2172], ["Bi", "4c", 0.2107, 0.5707, 0.5323], ["Bi", "4c", 0.2441, 0, 0.8178], ["Se", "2a", 0, 0.4949, 0], ["Se", "4c", 0.0796, 0.0038, 0.938], ["Se", "4c", 0.1682, 0.5238, 0.893], ["O", "2b", 0, 0.2317, 0.5], ["O", "2b", 0, 0.7249, 0.5], ["O", "4c", 0.0132, 0.3366, 0.8538], ["O", "4c", 0.0356, 0.6575, 0.1016], ["O", "4c", 0.0443, 0.8658, 0.8116], ["O", "4c", 0.0669, 0.1319, 0.0991], ["O", "4c", 0.0732, 0.2731, 0.4307], ["O", "4c", 0.0778, 0.7592, 0.4444], ["O", "4c", 0.0967, 0.1939, 0.823], ["O", "4c", 0.1139, 0.8183, 0.0203], ["O", "4c", 0.1344, 0.5819, 0.7304], ["O", "4c", 0.1479, 0.2227, 0.3695], ["O", "4c", 0.1519, 0.7395, 0.3828], ["O", "4c", 0.1575, 0.4089, 0.0602], ["O", "4c", 0.1938, 0.7643, 0.9525], ["O", "4c", 0.1997, 0.9244, 0.6181], ["O", "4c", 0.1992, 0.3426, 0.8296], ["O", "4c", 0.2295, 0.7376, 0.3308], ["O", "4c", 0.232, 0.2197, 0.3066]], "relaxed_in": "r²SCAN", "starting_structure": "a guess, made by putting other elements into another crystal's structure, and relaxing or resizing it with learned potentials"}, "values": {"mean_charges_e": {"Bi": 2.0, "Se": 2.95, "O": -1.19}, "charges_of_unlike_sites_e": {"Bi1": 2.05, "Bi2": 2.02, "Bi3": 2.05, "Bi4": 1.99, "Bi5": 2.02, "Bi6": 1.96, "Bi7": 1.94, "O1": -1.25, "O2": -1.25, "O3": -1.14, "O4": -1.15, "O5": -1.15, "O6": -1.15, "O7": -1.25, "O8": -1.25, "O9": -1.14, "O10": -1.15, "O11": -1.11, "O12": -1.24, "O13": -1.24, "O14": -1.12, "O15": -1.18, "O16": -1.22, "O17": -1.2, "O18": -1.24, "O19": -1.25}, "mean_basin_volumes_Å3": {"Bi": 18.8, "Se": 7.8, "O": 14.3}}, "ground_state": {"method": "r²SCAN", "program": "our DFT code", "energy_above_hull_meV_per_atom": 0, "magnetic_order": "none"}, "notes_on_the_results": {"notes": ["The remaining notes are on the crystal's structure and ground state.", "The ground state's band edges weren't searched for again with spin–orbit coupling, so its gap with that may be too wide.", "Without spin–orbit coupling, a wide gap in r²SCAN of an oxide of Bi is typically within about 10% of the measured edge of absorption."]}, "run_times": {"this_property": ["Our DFT code, r²SCAN single point with Bader charges (55 atoms, 60 k-points): 87 s on 16 vCPUs (AMD EPYC)."]}}